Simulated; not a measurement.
{"material": "Pnma PtSi(011) on P4₂/mnm SnO₂(101)", "family": "metals on semiconductors and insulators", "design": {"substrate": "SnO2", "film": "PtSi", "fit": 1}, "method": "One abrupt interface between two stoichiometric slabs in vacuum, at 0 K, with the film strained to the substrate. Each crystal was relaxed beforehand in r²SCAN+rVV10 in VASP. The learned potential PET-MAD ranked its faces and endings, and with D3 chose the arrangement, and but for a ferromagnet set the film's thinning and inner displacements and each slab's far face, which DFT holds as they are. r²SCAN+rVV10 in our DFT code (PAW, 480 eV, dipole correction) relaxed up to 6 Å on each side of the interface, and the same atoms of each slab alone, for up to three pairs of endings. The values are those of the pair with the highest work of separation less what its two cuts cost in the potential. Band edges are those of the unstrained bulk crystals in HSE06, plus any spin–orbit shift from r²SCAN in VASP, lined up by the atoms' potentials in each slab's middle, and followed to the interface along any field there.", "check_against_measurements": {"summary": "The barriers were compared with published measurements on 249 pairs, whatever face was measured and with a pair's two barriers related by its measured gap, and were 0.45 eV off for electrons and 0.53 for holes (root mean square), with the largest misses on wide gaps. Their differences between two substrates under one metal beat predicting none, though for electrons only narrowly without the gaps of over 5 eV, but those between two metals on one substrate didn't: they were 0.44 eV off against 0.38, though 70% of those measured at 0.2 eV or more had the right sign. The works were compared with those of 62 pairs, mostly from liquid drops on ceramics or glass and then raised by 28% (the median by which the solid metals' calculated surface energies exceed their liquids' measured surface tensions), and were 0.76 J/m² too high on average, most of all on nitrides, SiC and diamond, and their differences were worse than predicting none (1.04 against 0.54 J/m²). The dipole is unchecked. Where two metals' barriers were calculated to differ by 0.65 eV or more, the measured difference was typically a third of that, so a ranking of metals is the calculation's, and may not hold in real contacts. The 25 electron barriers that were calculated at 0.6 eV or less, with 1.5 eV or more for holes, were 0.5 eV too low on average. About a fifth of the library was added after this comparison: most of its magnets, ordered alloys and semimetals, every crystal of over 24 atoms, and those with Pr, Nd or a noble gas. Eleven electron barriers with those metals, seven of them Cr's, were then 0.77 eV off, or 0.43 without Cr on BN, which was 2.2 eV too low. Three more were stopped unfinished.", "properties": {"electron barrier": {"bar": "missed, with an error in a change of substrate of 0.63 eV, against a bar of 0.40 and 1.31 for predicting no change", "least_change_taken_as_resolved": "0.65 eV"}, "hole barrier": {"bar": "missed, with an error in a change of substrate of 0.80 eV, against a bar of 0.40 and 1.71 for predicting no change", "least_change_taken_as_resolved": "0.8 eV"}}, "failed": {"a barrier's change between two metals on one substrate": "an error of 0.44 eV, against a bar of 0.40 and 0.38 for predicting no change", "work of separation": "an error in a change of 1.04 J/m², against a bar of 0.45 and 0.54 for predicting no change"}}, "warnings": ["Nothing tests whether the two crystals would react, or whether this interface could be grown. Other faces, endings or oxygen contents can give very different values."], "caution": "Some of these results are doubtful; see the notes after them.", "substrate": {"formula": "SnO2", "space_group": "P4_2/mnm", "lattice_lengths_A": [4.752, 4.752, 3.205], "face": "(101)", "cells_in_the_ending": 1, "outer_planes_before_relaxing": "O₂, Sn₂ at 0.8 Å, O₂ at 1.6 Å, O₂ at 2.7 Å", "hse06_gap_eV": 2.85, "spin_orbit_coupling_included": true, "bare_ionisation_energy_eV": 8.7, "bare_electron_affinity_eV": 5.85}, "film": {"formula": "PtSi", "space_group": "Pnma", "lattice_lengths_A": [5.611, 3.606, 5.932], "face": "(011)", "cells_in_the_ending": 1, "outer_planes_before_relaxing": "Si₂, Pt₂ at 0.9 Å, Pt₂ at 1.2 Å, Si₂ at 2.1 Å", "bare_work_function_eV": 5.02}, "fit": "2 cells of PtSi(011) on 3 of SnO₂(101), with [100] along [10-1], in 81.7 Å² and 190 atoms; the film is strained by +2.7% and +2.2% in the plane and −1.9% along its normal", "values": {"electron_barrier_eV": -0.28, "hole_barrier_eV": 3.13, "work_of_separation_J_per_m2": 2.09, "shortest_distance_across_A": 1.61, "interface_dipole_eV": -0.55}, "standard_errors": {"electron_barrier_eV": 0.28, "hole_barrier_eV": 0.28}, "definitions": {"electron_barrier_eV": "The substrate's conduction edge less the Fermi level.", "hole_barrier_eV": "The Fermi level less the substrate's valence edge.", "work_of_separation_J_per_m2": "The energy to part the interface into two relaxed slabs, with the film still strained.", "shortest_distance_across_A": "The shortest distance between an atom of the substrate and one of the film.", "interface_dipole_eV": "How far joining raises the film's levels against the substrate's, from where a common vacuum level puts them.", "standard_errors": "Rough allowances for tied endings, a field in a slab or charge in r²SCAN's bands. They aren't statistical, and leave out the method's own error."}, "search": ["the learned potential PET-MAD, with D3's dispersion, relaxed 32 placings, and has a work of separation of 2.12 J/m² for this one", "SnO₂ ends, before relaxing and in one cell of its face, in O₂, Sn₂ at 0.8 Å, O₂ at 1.6 Å, O₂ at 2.7 Å", "PtSi ends, before relaxing and in one cell of its face, in Si₂, Pt₂ at 0.9 Å, Pt₂ at 1.2 Å, Si₂ at 2.1 Å"], "other_endings": [], "bonding": "shortest distance across 1.61 Å (Si–O, the film's atom first); contacts within 1.17 times their covalent radii and 0.7 Å of both atoms' shortest: Si–O 4.9 per nm² at 1.61–1.73 Å, Si–Sn 1.2 per nm² at 2.62 Å, Pt–Sn 2.4 per nm² at 2.84–2.97 Å", "structure": {"cell_A": [[0.0, 5.732, 0.0], [-14.256, 0.0, 0.0], [0.0, 0.0, 43.2]], "symbols": "O O Sn Sn O O O O Sn Sn O O O O Sn Sn O O O O Sn Sn O O O O Sn Sn O O O O Sn Sn O O O O Sn Sn O O O O Sn Sn O O O O Sn Sn O O O O Sn Sn O O O O Sn Sn O O O O Sn Sn O O O O Sn Sn O O O O Sn Sn O O O O Sn Sn O O O O Sn Sn O O O O Sn Sn O O O O Sn Sn O O O O Sn Sn O O O O Sn Sn O O O O Sn Sn O O Si Si Pt Pt Pt Pt Si Si Si Si Pt Pt Pt Pt Si Si Si Si Pt Pt Pt Pt Si Si Si Si Pt Pt Pt Pt Si Si Si Si Pt Pt Pt Pt Si Si Si Si Pt Pt Pt Pt Si Si Si Si Pt Pt Pt Pt Si Si Si Si Pt Pt Pt Pt Si Si", "substrate_atoms": 126, "positions_from_the_learned_potential_A": [[-8.01, 3.85, 6.68], [-8.63, 0.99, 6.68], [-9.32, 5.09, 7.55], [-7.31, 2.23, 7.55], [-6.22, 0.51, 8.25], [-5.66, 3.38, 8.25], [-8.05, 2.03, 9.43], [-8.58, 4.89, 9.44], [-9.54, 3.22, 10.16], [-7.1, 0.36, 10.16], [-6.2, 4.43, 10.98], [-5.68, 1.57, 10.98], [-8.05, 0.23, 12.01], [-8.58, 3.1, 12.01], [-9.5, 1.44, 12.82], [-7.13, 4.3, 12.82], [-6.2, 2.64, 13.63], [-5.68, 5.51, 13.63], [-8.05, 4.17, 14.67], [-8.58, 1.31, 14.67], [-9.5, 5.38, 15.48], [-7.13, 2.51, 15.48], [-6.2, 0.85, 16.29], [-5.68, 3.71, 16.29], [-8.05, 2.38, 17.32], [-8.58, 5.25, 17.32], [-9.5, 3.58, 18.13], [-7.13, 0.72, 18.13], [-6.2, 4.79, 18.95], [-5.68, 1.92, 18.95], [-8.08, 0.6, 19.95], [-8.6, 3.49, 20.02], [-9.55, 1.81, 20.75], [-7.09, 4.74, 20.77], [-6.14, 3.07, 21.46], [-5.75, 0.23, 21.82], [-8.04, 4.4, 22.62], [-8.49, 1.43, 22.44], [-9.56, 5.48, 23.28], [-7.11, 2.66, 23.12], [-6.28, 1.48, 24.53], [-5.91, 3.88, 24.3], [-3.26, 3.85, 6.68], [-3.88, 0.99, 6.68], [-4.57, 5.09, 7.55], [-2.56, 2.23, 7.55], [-1.47, 0.51, 8.25], [-0.91, 3.38, 8.25], [-3.3, 2.03, 9.43], [-3.83, 4.89, 9.44], [-4.78, 3.22, 10.16], [-2.34, 0.36, 10.16], [-1.45, 4.43, 10.98], [-0.93, 1.57, 10.98], [-3.3, 0.23, 12.01], [-3.83, 3.1, 12.01], [-4.75, 1.44, 12.82], [-2.38, 4.3, 12.82], [-1.45, 2.64, 13.63], [-0.92, 5.51, 13.63], [-3.3, 4.17, 14.67], [-3.83, 1.31, 14.67], [-4.75, 5.38, 15.48], [-2.38, 2.51, 15.48], [-1.45, 0.85, 16.29], [-0.92, 3.71, 16.29], [-3.3, 2.38, 17.32], [-3.83, 5.25, 17.32], [-4.75, 3.58, 18.13], [-2.38, 0.72, 18.13], [-1.45, 4.79, 18.95], [-0.92, 1.92, 18.95], [-3.29, 0.58, 20.0], [-3.82, 3.43, 19.98], [-4.73, 1.75, 20.79], [-2.38, 4.65, 20.76], [-1.47, 2.98, 21.54], [-0.96, 0.1, 21.7], [-3.35, 4.57, 22.6], [-3.94, 1.79, 22.73], [-4.64, 0.0, 23.75], [-2.39, 2.93, 23.32], [-1.76, 1.19, 24.22], [-1.04, 3.99, 24.34], [-12.76, 3.85, 6.68], [-13.38, 0.99, 6.68], [-14.07, 5.09, 7.55], [-12.06, 2.23, 7.55], [-10.97, 0.51, 8.25], [-10.42, 3.38, 8.25], [-12.8, 2.03, 9.43], [-13.34, 4.89, 9.44], [-0.03, 3.22, 10.16], [-11.85, 0.36, 10.16], [-10.96, 4.43, 10.98], [-10.43, 1.57, 10.98], [-12.8, 0.23, 12.01], [-13.33, 3.1, 12.01], [0.0, 1.44, 12.82], [-11.88, 4.3, 12.82], [-10.96, 2.64, 13.63], [-10.43, 5.51, 13.63], [-12.8, 4.17, 14.67], [-13.33, 1.31, 14.67], [0.0, 5.38, 15.48], [-11.88, 2.51, 15.48], [-10.96, 0.85, 16.29], [-10.43, 3.71, 16.29], [-12.8, 2.38, 17.32], [-13.33, 5.25, 17.32], [0.0, 3.58, 18.13], [-11.88, 0.72, 18.13], [-10.96, 4.79, 18.95], [-10.43, 1.92, 18.95], [-12.82, 0.55, 19.98], [-13.35, 3.4, 20.01], [-0.02, 1.72, 20.8], [-11.93, 4.62, 20.77], [-10.96, 3.02, 21.71], [-10.55, 0.19, 21.6], [-12.86, 4.55, 22.68], [-13.41, 1.63, 22.7], [-0.07, 5.67, 23.6], [-11.96, 2.94, 23.54], [-9.65, 1.21, 24.61], [-10.49, 4.14, 24.33], [-3.83, 4.16, 36.51], [-0.27, 4.98, 36.52], [-5.28, 0.26, 35.77], [-1.71, 3.14, 35.77], [-2.35, 0.22, 35.55], [-5.91, 3.18, 35.55], [-3.81, 2.07, 34.89], [-0.25, 1.34, 34.89], [-2.08, 4.21, 33.66], [-5.64, 4.95, 33.67], [-3.55, 0.26, 32.84], [-14.23, 3.17, 32.84], [-0.59, 0.33, 32.64], [-4.15, 3.09, 32.64], [-2.04, 2.13, 31.79], [-5.62, 1.29, 31.79], [-0.32, 4.17, 30.64], [-3.81, 4.98, 30.64], [-1.72, 0.22, 29.75], [-5.25, 3.16, 29.79], [-5.88, 0.28, 29.67], [-2.37, 3.08, 29.6], [-0.28, 2.09, 28.76], [-3.81, 1.28, 28.68], [-5.62, 4.3, 27.64], [-2.05, 4.94, 27.51], [-7.27, 0.34, 27.12], [-3.63, 3.06, 26.68], [-4.04, 0.23, 26.52], [-0.63, 3.15, 26.68], [-5.73, 2.75, 25.53], [-1.97, 1.29, 25.88], [-10.96, 4.16, 36.51], [-7.39, 4.98, 36.52], [-12.41, 0.26, 35.77], [-8.84, 3.14, 35.77], [-9.48, 0.22, 35.55], [-13.04, 3.18, 35.55], [-10.94, 2.07, 34.89], [-7.38, 1.34, 34.89], [-9.21, 4.21, 33.66], [-12.77, 4.95, 33.67], [-10.68, 0.26, 32.84], [-7.11, 3.17, 32.84], [-7.72, 0.33, 32.64], [-11.28, 3.09, 32.64], [-9.17, 2.13, 31.79], [-12.75, 1.29, 31.79], [-7.35, 4.18, 30.69], [-11.02, 4.96, 30.69], [-8.91, 0.24, 29.97], [-12.45, 3.2, 29.85], [-13.06, 0.32, 29.59], [-9.37, 3.14, 29.65], [-7.31, 2.05, 28.87], [-10.93, 1.37, 28.93], [-12.82, 4.17, 27.59], [-9.28, 5.0, 27.73], [-14.11, 0.3, 26.57], [-10.66, 3.08, 27.12], [-11.34, 0.26, 26.92], [-7.73, 3.2, 26.86], [-12.64, 2.14, 25.93], [-9.23, 1.4, 26.15]], "relaxed_positions_A": [[-8.01, 3.85, 6.68], [-8.63, 0.99, 6.68], [-9.32, 5.09, 7.55], [-7.31, 2.23, 7.55], [-6.22, 0.51, 8.25], [-5.66, 3.38, 8.25], [-8.05, 2.03, 9.43], [-8.58, 4.89, 9.44], [-9.54, 3.22, 10.16], [-7.1, 0.36, 10.16], [-6.2, 4.43, 10.98], [-5.68, 1.57, 10.98], [-8.05, 0.23, 12.01], [-8.58, 3.1, 12.01], [-9.5, 1.44, 12.82], [-7.13, 4.3, 12.82], [-6.2, 2.64, 13.63], [-5.68, 5.51, 13.63], [-8.05, 4.17, 14.67], [-8.58, 1.31, 14.67], [-9.5, 5.38, 15.48], [-7.13, 2.51, 15.48], [-6.2, 0.85, 16.29], [-5.68, 3.71, 16.29], [-8.05, 2.38, 17.32], [-8.58, 5.25, 17.32], [-9.5, 3.58, 18.13], [-7.13, 0.72, 18.13], [-6.2, 4.79, 18.95], [-5.68, 1.92, 18.95], [-8.08, 0.59, 19.95], [-8.59, 3.49, 20.0], [-9.54, 1.82, 20.75], [-7.08, 4.73, 20.78], [-6.18, 3.03, 21.48], [-5.73, 0.2, 21.8], [-8.04, 4.43, 22.62], [-8.47, 1.45, 22.43], [-9.56, 5.52, 23.27], [-7.14, 2.7, 23.17], [-6.25, 1.45, 24.49], [-5.84, 3.85, 24.3], [-3.26, 3.85, 6.68], [-3.88, 0.99, 6.68], [-4.57, 5.09, 7.55], [-2.56, 2.23, 7.55], [-1.47, 0.51, 8.25], [-0.91, 3.38, 8.25], [-3.3, 2.03, 9.43], [-3.83, 4.89, 9.44], [-4.78, 3.22, 10.16], [-2.34, 0.36, 10.16], [-1.45, 4.43, 10.98], [-0.93, 1.57, 10.98], [-3.3, 0.23, 12.01], [-3.83, 3.1, 12.01], [-4.75, 1.44, 12.82], [-2.38, 4.3, 12.82], [-1.45, 2.64, 13.63], [-0.92, 5.51, 13.63], [-3.3, 4.17, 14.67], [-3.83, 1.31, 14.67], [-4.75, 5.38, 15.48], [-2.38, 2.51, 15.48], [-1.45, 0.85, 16.29], [-0.92, 3.71, 16.29], [-3.3, 2.38, 17.32], [-3.83, 5.25, 17.32], [-4.75, 3.58, 18.13], [-2.38, 0.72, 18.13], [-1.45, 4.79, 18.95], [-0.92, 1.92, 18.95], [-3.3, 0.58, 19.99], [-3.83, 3.44, 19.98], [-4.73, 1.76, 20.81], [-2.37, 4.66, 20.78], [-1.48, 2.97, 21.56], [-0.96, 0.1, 21.7], [-3.36, 4.56, 22.6], [-3.93, 1.77, 22.71], [-4.63, 0.0, 23.76], [-2.4, 2.94, 23.36], [-1.76, 1.18, 24.21], [-1.0, 3.99, 24.33], [-12.76, 3.85, 6.68], [-13.38, 0.99, 6.68], [-14.07, 5.09, 7.55], [-12.06, 2.23, 7.55], [-10.97, 0.51, 8.25], [-10.42, 3.38, 8.25], [-12.8, 2.03, 9.43], [-13.34, 4.89, 9.44], [-0.03, 3.22, 10.16], [-11.85, 0.36, 10.16], [-10.96, 4.43, 10.98], [-10.43, 1.57, 10.98], [-12.8, 0.23, 12.01], [-13.33, 3.1, 12.01], [0.0, 1.44, 12.82], [-11.88, 4.3, 12.82], [-10.96, 2.64, 13.63], [-10.43, 5.51, 13.63], [-12.8, 4.17, 14.67], [-13.33, 1.31, 14.67], [0.0, 5.38, 15.48], [-11.88, 2.51, 15.48], [-10.96, 0.85, 16.29], [-10.43, 3.71, 16.29], [-12.8, 2.38, 17.32], [-13.33, 5.25, 17.32], [0.0, 3.58, 18.13], [-11.88, 0.72, 18.13], [-10.96, 4.79, 18.95], [-10.43, 1.92, 18.95], [-12.83, 0.56, 19.97], [-13.35, 3.41, 19.99], [-0.03, 1.73, 20.82], [-11.94, 4.62, 20.78], [-10.96, 3.01, 21.68], [-10.54, 0.18, 21.58], [-12.86, 4.55, 22.65], [-13.38, 1.64, 22.68], [-0.04, 5.68, 23.63], [-11.97, 2.95, 23.54], [-9.65, 1.24, 24.6], [-10.49, 4.16, 24.28], [-3.88, 4.17, 36.52], [-0.32, 5.0, 36.53], [-5.34, 0.28, 35.78], [-1.77, 3.16, 35.77], [-2.4, 0.24, 35.55], [-5.97, 3.2, 35.56], [-3.87, 2.09, 34.89], [-0.3, 1.35, 34.9], [-2.14, 4.22, 33.67], [-5.7, 4.96, 33.67], [-3.6, 0.27, 32.85], [-14.29, 3.18, 32.85], [-0.65, 0.35, 32.65], [-4.21, 3.1, 32.64], [-2.1, 2.15, 31.79], [-5.67, 1.31, 31.8], [-0.32, 4.21, 30.64], [-3.82, 4.99, 30.64], [-1.76, 0.23, 29.71], [-5.26, 3.2, 29.78], [-5.89, 0.31, 29.65], [-2.36, 3.09, 29.61], [-0.29, 2.1, 28.75], [-3.84, 1.34, 28.68], [-5.6, 4.3, 27.6], [-2.04, 4.95, 27.46], [-7.21, 0.34, 27.09], [-3.57, 3.09, 26.67], [-4.06, 0.29, 26.52], [-0.6, 3.14, 26.65], [-5.68, 2.7, 25.54], [-1.98, 1.27, 25.86], [-11.01, 4.17, 36.52], [-7.45, 5.0, 36.53], [-12.46, 0.28, 35.78], [-8.9, 3.16, 35.77], [-9.53, 0.24, 35.55], [-13.09, 3.2, 35.56], [-10.99, 2.09, 34.89], [-7.43, 1.35, 34.9], [-9.26, 4.22, 33.67], [-12.83, 4.96, 33.67], [-10.73, 0.27, 32.85], [-7.16, 3.18, 32.85], [-7.78, 0.35, 32.65], [-11.34, 3.1, 32.64], [-9.22, 2.15, 31.79], [-12.8, 1.31, 31.8], [-7.36, 4.21, 30.68], [-11.0, 4.98, 30.68], [-8.9, 0.27, 29.92], [-12.47, 3.23, 29.84], [-13.08, 0.35, 29.6], [-9.37, 3.17, 29.66], [-7.31, 2.08, 28.84], [-10.94, 1.4, 28.94], [-12.81, 4.2, 27.58], [-9.23, 5.0, 27.66], [-14.1, 0.32, 26.58], [-10.66, 3.1, 27.13], [-11.32, 0.28, 26.93], [-7.73, 3.2, 26.8], [-12.63, 2.15, 25.94], [-9.22, 1.41, 26.14]], "largest_force_eV_per_A": 0.04}, "notes_on_the_results": {"known_limit": "The crystals have begun to react or mix, which the values include, where atoms have lost at least half of their shortest bonds to their own crystal and are bonded to the other: 1 O of SnO₂ (from Sn to Si). Against measurements of liquid metals on crystals with a gap, this method's works of separation did worse than predicting no change. They are those of ideal, clean faces, and can be many times the measured ones, above all on diamond, SiC and nitrides.", "warnings": ["The Fermi level has reached r²SCAN's own conduction band, whose carriers hold it back, so the barriers are less sure. The edges are read just behind the relaxed atoms.", "A negative barrier's size isn't reliable, since the edges were corrected after the charge had settled, and the k-mesh misses the band's extremum. It means that there is little or no barrier, and that the other is about the gap.", "The interface has rearranged, moving an atom of O in SnO₂ by 1.4 Å. The work includes that, and another search could end elsewhere."]}, "run_times": ["structure search with the learned potential PET-MAD and D3 (190 atoms): 454 s on 16 vCPUs (AMD EPYC).", "r²SCAN+rVV10 potentials and edges of a bulk crystal in our DFT code (6 atoms): 6 s on 16 vCPUs (Intel Xeon).", "HSE06 band edges of a bulk crystal in our DFT code (6 atoms): 5 s on 16 vCPUs (AMD EPYC).", "r²SCAN+rVV10 relaxation of a slab in our DFT code, 3 runs (64 to 190 atoms): 102 to 651 s each on 16 vCPUs (AMD EPYC, Intel Xeon).", "r²SCAN+rVV10 single point of a slab in our DFT code, 3 runs (64 to 190 atoms): 39 to 226 s each on 16 vCPUs (AMD EPYC, Intel Xeon)."]}